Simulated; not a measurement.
{"material": "Fd-3m YNi₂(110) on Pnma Sb₂Se₃(100)", "family": "metals on semiconductors and insulators", "design": {"substrate": "Sb2Se3", "film": "YNi2", "fit": 1}, "method": "One abrupt interface between two stoichiometric slabs in vacuum, at 0 K, with the film strained to the substrate. Indices are on the axes of each space group's standard setting. Each crystal was relaxed beforehand in r²SCAN+rVV10 in VASP. The learned potential PET-MAD ranked its faces and endings, and with D3 chose the arrangement, and but for magnetic metals and some other magnets set the film's thinning and inner displacements and each slab's far face, which DFT holds as they are. r²SCAN+rVV10 in our DFT code (PAW, 480 eV, dipole correction) relaxed up to 6 Å on each side of the interface, and the same atoms of each slab alone, for up to three pairs of endings. The values are those of the pair with the highest work of separation less the cost of its two cuts, which is the potential's less what the bare slabs gain in DFT. Band edges are those of the unstrained bulk crystals in HSE06, plus any spin–orbit shift from r²SCAN in VASP, lined up by the atoms' potentials in each slab's middle, and followed to the interface along any field there.", "check_against_measurements": {"summary": "The barriers were compared with published measurements on 249 pairs, whatever face was measured and with a pair's two barriers related by its measured gap, and were 0.45 eV off for electrons and 0.53 for holes (root mean square), with the largest misses on wide gaps. Their differences between two substrates under one metal beat predicting none, though for electrons only narrowly without the gaps of over 5 eV, but those between two metals on one substrate didn't: they were 0.44 eV off against 0.38, though 70% of those measured at 0.2 eV or more had the right sign. The works were compared with those of 62 pairs, mostly from liquid drops on ceramics or glass and then raised by 28% (the median by which the solid metals' calculated surface energies exceed their liquids' measured surface tensions), and were 0.76 J/m² too high on average, most of all on nitrides, SiC and diamond, and their differences were worse than predicting none (1.04 against 0.54 J/m²). The dipole is unchecked. Where two metals' barriers were calculated to differ by 0.65 eV or more, the measured difference was typically a third of that, so a ranking of metals is the calculation's, and may not hold in real contacts. The 25 electron barriers that were calculated at 0.6 eV or less, with 1.5 eV or more for holes, were 0.5 eV too low on average. About a fifth of the library was added after this comparison: most of its magnets, ordered alloys and semimetals, every crystal of over 24 atoms, and those with Pr, Nd or a noble gas. Eleven electron barriers with those metals, seven of them Cr's, were then 0.77 eV off, or 0.43 without Cr on BN, which was 2.2 eV too low. Three more were stopped unfinished.", "properties": {"electron barrier": {"bar": "missed, with an error in a change of substrate of 0.63 eV, against a bar of 0.40 and 1.31 for predicting no change", "least_change_taken_as_resolved": "0.65 eV"}, "hole barrier": {"bar": "missed, with an error in a change of substrate of 0.80 eV, against a bar of 0.40 and 1.71 for predicting no change", "least_change_taken_as_resolved": "0.8 eV"}}, "failed": {"a barrier's change between two metals on one substrate": "an error of 0.44 eV, against a bar of 0.40 and 0.38 for predicting no change", "work of separation": "an error in a change of 1.04 J/m², against a bar of 0.45 and 0.54 for predicting no change"}}, "known_limit": "Against measurements of liquid metals on crystals with a gap, this method's works of separation did worse than predicting no change. They are those of ideal, clean faces, and can be many times the measured ones, above all on diamond, SiC and nitrides.", "warnings": ["Nothing tests how far the two crystals would react in time, or whether this interface could be grown. Other faces, endings or oxygen contents can give very different values."], "caution": "Some of these results are doubtful; see the notes after them.", "substrate": {"formula": "Sb2Se3", "space_group": "Pnma", "lattice_lengths_A": [11.993, 3.991, 11.636], "face": "(100)", "cells_in_the_ending": 1, "outer_planes_before_relaxing": "Se, SbSe at 0.9 Å, SbSe at 2.0 Å, SbSe at 3.0 Å", "on_the_relaxed_bare_face": "each element's outermost atom lies at a depth of 0.0 Å for Se and 0.9 Å for Sb", "hse06_gap_eV": 1.34, "r2scan_rvv10_gap_without_spin_orbit_coupling_eV": 1.12, "spin_orbit_coupling_included": true, "bare_ionisation_energy_eV": 5.47, "bare_electron_affinity_eV": 4.13}, "film": {"formula": "YNi2", "space_group": "Fd-3m", "lattice_lengths_A": [7.101, 7.101, 7.101], "face": "(110)", "cells_in_the_ending": 1, "outer_planes_before_relaxing": "Ni₂, Y₂Ni₂ at 1.3 Å, Ni₂ at 2.5 Å", "on_the_relaxed_bare_face": "each element's outermost atom lies at a depth of 0.0 Å for Ni and 0.7 Å for Y", "note": "The lattice lengths are the unstrained crystal's, and the bare levels the strained film's.", "bare_work_function_eV": 4.09}, "fit": "4 cells of YNi₂(110) on 3 of Sb₂Se₃(100), with [1-11] along [010], in 139.3 Å² and 240 atoms; the film is strained by +0.3% and −2.6% in the plane and +1.1% along its normal", "values": {"electron_barrier_eV": 0.41, "hole_barrier_eV": 0.93, "work_of_separation_J_per_m2": 2.55, "shortest_distance_across_A": 2.29, "interface_dipole_eV": -0.45}, "standard_errors": {}, "definitions": {"electron_barrier_eV": "The substrate's conduction edge less the Fermi level.", "hole_barrier_eV": "The Fermi level less the substrate's valence edge.", "work_of_separation_J_per_m2": "The energy to part the interface into two relaxed slabs, with the film still strained.", "shortest_distance_across_A": "The shortest distance between an atom of the substrate and one of the film.", "interface_dipole_eV": "How far joining raises the film's levels against the substrate's, from where a common vacuum level puts them."}, "search": ["the learned potential PET-MAD, with D3's dispersion, relaxed 32 placings of 3 pairs of endings, and has a work of separation of 2.52 J/m² for this one", "Sb₂Se₃ ends, before relaxing and in one cell of its face, in Se, SbSe at 0.9 Å, SbSe at 2.0 Å, SbSe at 3.0 Å", "YNi₂ ends, before relaxing and in one cell of its face, in Ni₂, Y₂Ni₂ at 1.3 Å, Ni₂ at 2.5 Å"], "other_endings": [], "bonding": "shortest distance across 2.29 Å (Ni–Se, the film's atom first); contacts within 1.17 times their covalent radii and 0.7 Å of both atoms' shortest: Ni–Se 13.6 per nm² at 2.29–2.61 Å, Ni–Sb 7.2 per nm² at 2.42–2.70 Å, Y–Se 10.0 per nm² at 2.72–2.98 Å, Y–Sb 1.4 per nm² at 2.96–3.12 Å", "structure": {"cell_A": [[-11.974, 0.0, 0.0], [-3.991, -11.636, 0.0], [0.0, 0.0, 50.4]], "symbols": "Se Sb Se Se Sb Sb Se Se Sb Se Se Sb Se Se Sb Sb Se Se Sb Se Se Sb Se Se Sb Sb Se Se Sb Se Se Sb Se Se Sb Sb Se Se Sb Se Se Sb Se Se Sb Sb Se Se Sb Se Se Sb Se Se Sb Sb Se Se Sb Se Se Sb Se Se Sb Sb Se Se Sb Se Se Sb Se Se Sb Sb Se Se Sb Se Se Sb Se Se Sb Sb Se Se Sb Se Se Sb Se Se Sb Sb Se Se Sb Se Se Sb Se Se Sb Sb Se Se Sb Se Se Sb Se Se Sb Sb Se Se Sb Se Y Y Ni Ni Ni Ni Y Y Ni Ni Ni Ni Y Y Ni Ni Ni Ni Y Y Ni Ni Ni Ni Y Y Ni Ni Ni Ni Y Y Ni Ni Ni Ni Y Y Ni Ni Ni Ni Y Y Ni Ni Ni Ni Y Y Ni Ni Ni Ni Y Y Ni Ni Ni Ni Y Y Ni Ni Ni Ni Y Y Ni Ni Ni Ni Y Y Ni Ni Ni Ni Y Y Ni Ni Ni Ni Y Y Ni Ni Ni Ni Y Y Ni Ni Ni Ni Y Y Ni Ni Ni Ni Y Y Ni Ni Ni Ni Y Y Ni Ni Ni Ni Y Y Ni Ni Ni Ni", "substrate_atoms": 120, "positions_from_the_learned_potential_A": [[-10.98, -9.42, 7.18], [-8.99, -11.11, 8.05], [-8.99, -6.36, 7.99], [-10.98, -1.55, 9.17], [-10.98, -7.59, 9.24], [-8.99, -3.76, 10.15], [-8.98, -10.14, 10.43], [-10.98, -5.22, 11.26], [-10.98, -0.42, 11.5], [-8.98, -2.25, 12.32], [-10.98, -8.07, 13.28], [-8.98, -6.26, 14.06], [-8.98, -11.0, 14.27], [-10.98, -4.33, 15.16], [-10.98, -9.64, 15.44], [-8.98, -2.0, 16.16], [-8.98, -7.3, 16.44], [-10.98, -0.63, 17.33], [-10.98, -5.38, 17.54], [-8.98, -3.57, 18.32], [-10.98, -9.39, 19.28], [-8.98, -11.2, 20.06], [-8.98, -6.45, 20.27], [-10.98, -1.49, 21.16], [-10.98, -7.81, 21.44], [-8.98, -3.82, 22.16], [-8.98, -10.15, 22.44], [-10.98, -5.18, 23.33], [-10.98, -0.44, 23.54], [-8.98, -2.25, 24.32], [-10.89, -7.96, 25.7], [-8.56, -6.39, 26.21], [-8.95, -11.16, 26.44], [-10.86, -4.34, 27.48], [-10.68, -9.66, 27.67], [-8.16, -1.91, 27.82], [-8.34, -7.88, 28.39], [-15.41, -10.15, 30.3], [-10.95, -5.48, 29.86], [-10.15, -2.12, 31.07], [-6.99, -9.42, 7.18], [-5.0, -11.11, 8.05], [-5.0, -6.36, 7.99], [-6.99, -1.55, 9.17], [-6.99, -7.59, 9.24], [-4.99, -3.76, 10.15], [-4.99, -10.14, 10.43], [-6.99, -5.22, 11.26], [-6.99, -0.42, 11.5], [-4.99, -2.25, 12.32], [-6.99, -8.07, 13.28], [-4.99, -6.26, 14.06], [-4.99, -11.0, 14.27], [-6.99, -4.33, 15.16], [-6.99, -9.64, 15.44], [-4.99, -2.0, 16.16], [-4.99, -7.3, 16.44], [-6.99, -0.63, 17.33], [-6.99, -5.38, 17.54], [-4.99, -3.57, 18.32], [-6.99, -9.39, 19.28], [-4.99, -11.2, 20.06], [-4.99, -6.45, 20.27], [-6.99, -1.49, 21.16], [-6.99, -7.81, 21.44], [-4.99, -3.82, 22.16], [-4.99, -10.15, 22.44], [-6.99, -5.18, 23.33], [-6.99, -0.44, 23.54], [-4.99, -2.25, 24.32], [-6.78, -8.08, 25.06], [-4.31, -6.12, 26.19], [-4.23, -11.12, 26.4], [-6.54, -4.78, 27.64], [-6.48, -9.66, 27.13], [-5.36, -2.13, 27.36], [-4.74, -7.82, 28.19], [-12.04, -11.19, 30.98], [-7.98, -4.56, 29.98], [-5.43, -2.18, 30.23], [-14.97, -9.42, 7.18], [-12.98, -11.11, 8.05], [-12.98, -6.36, 7.99], [-2.99, -1.55, 9.17], [-3.0, -7.59, 9.24], [-12.98, -3.76, 10.15], [-12.97, -10.14, 10.43], [-3.0, -5.22, 11.26], [-3.0, -0.42, 11.5], [-1.0, -2.25, 12.32], [-2.99, -8.07, 13.28], [-12.97, -6.26, 14.06], [-12.97, -11.0, 14.27], [-2.99, -4.33, 15.16], [-14.97, -9.64, 15.44], [-1.0, -2.0, 16.16], [-12.97, -7.3, 16.44], [-2.99, -0.63, 17.33], [-2.99, -5.38, 17.54], [-12.97, -3.57, 18.32], [-14.97, -9.39, 19.28], [-12.97, -11.2, 20.06], [-12.97, -6.45, 20.27], [-2.99, -1.49, 21.16], [-2.99, -7.81, 21.44], [-12.97, -3.82, 22.16], [-12.97, -10.15, 22.44], [-2.99, -5.18, 23.33], [-2.99, -0.44, 23.54], [-1.0, -2.25, 24.32], [-14.54, -7.93, 25.2], [-12.63, -5.65, 26.01], [-12.55, -11.21, 26.54], [-2.5, -5.04, 27.75], [-14.56, -9.41, 27.4], [-0.74, -0.88, 29.66], [-13.21, -7.68, 30.6], [-7.01, -10.93, 30.1], [-4.55, -5.28, 30.89], [-1.72, -3.13, 30.77], [-5.03, -9.17, 43.22], [-13.7, -9.54, 43.22], [-3.38, -5.0, 42.77], [-5.38, -6.45, 42.81], [-3.32, -7.26, 41.89], [-7.43, -5.63, 41.89], [-4.91, -4.97, 40.5], [-5.84, -7.92, 40.51], [-3.38, -9.36, 40.64], [-13.36, -7.9, 40.63], [-7.38, -5.7, 39.3], [-3.36, -7.19, 39.3], [-4.89, -9.35, 38.04], [-5.86, -3.54, 38.04], [-3.38, -4.99, 38.04], [-5.38, -6.45, 38.04], [-3.4, -7.2, 36.81], [-7.36, -5.75, 36.8], [-4.94, -5.04, 35.5], [-5.65, -8.24, 35.1], [-3.29, -9.41, 35.55], [-13.34, -7.9, 35.58], [-7.27, -5.66, 34.32], [-3.21, -7.17, 34.33], [-5.45, -8.32, 30.93], [-14.15, -9.53, 32.72], [-3.39, -4.92, 33.21], [-5.22, -6.47, 33.11], [-3.07, -7.0, 31.97], [-7.02, -5.77, 31.84], [-13.01, -6.26, 43.22], [-9.71, -6.63, 43.22], [-11.37, -2.09, 42.77], [-1.39, -3.54, 42.81], [-11.3, -4.35, 41.89], [-3.44, -2.72, 41.89], [-0.92, -2.07, 40.5], [-1.85, -5.01, 40.51], [-11.36, -6.45, 40.64], [-9.37, -4.99, 40.63], [-3.39, -2.79, 39.3], [-11.35, -4.28, 39.3], [-12.87, -6.44, 38.04], [-1.86, -0.63, 38.04], [-11.36, -2.08, 38.04], [-1.39, -3.54, 38.04], [-11.37, -4.25, 36.84], [-3.39, -2.82, 36.81], [-0.97, -2.04, 35.5], [-1.89, -5.01, 35.52], [-11.4, -6.41, 35.61], [-9.39, -4.95, 35.6], [-3.51, -2.74, 34.32], [-11.46, -4.24, 34.41], [-12.43, -6.33, 32.89], [-9.13, -7.6, 31.05], [-11.38, -2.13, 33.22], [-1.5, -3.44, 33.12], [-11.62, -3.94, 31.62], [-3.74, -2.93, 31.83], [-9.02, -3.35, 43.22], [-5.72, -3.72, 43.22], [-11.37, -10.82, 42.77], [-9.37, -0.63, 42.81], [-7.31, -1.44, 41.89], [-15.41, -11.45, 41.89], [-12.89, -10.79, 40.5], [-9.83, -2.1, 40.51], [-7.37, -3.54, 40.64], [-5.38, -2.08, 40.63], [-15.37, -11.52, 39.3], [-7.36, -1.38, 39.3], [-8.88, -3.54, 38.04], [-13.84, -9.36, 38.04], [-11.36, -10.81, 38.04], [-9.37, -0.63, 38.04], [-7.38, -1.36, 36.83], [-15.33, -11.56, 36.81], [-12.87, -10.78, 35.51], [-9.82, -2.11, 35.42], [-7.39, -3.53, 35.54], [-5.4, -2.11, 35.6], [-15.36, -11.58, 34.29], [-7.37, -1.33, 34.39], [-9.22, -4.24, 32.92], [-6.1, -3.27, 32.93], [-11.48, -10.76, 33.26], [-9.19, -0.84, 32.84], [-7.86, -2.06, 30.52], [-11.44, -0.27, 31.79], [-5.03, -0.44, 43.22], [-1.73, -0.81, 43.22], [-7.37, -7.91, 42.77], [-9.37, -9.36, 42.81], [-7.31, -10.17, 41.89], [-11.42, -8.54, 41.89], [-8.9, -7.88, 40.5], [-9.83, -10.83, 40.51], [-3.38, -0.63, 40.64], [-5.38, -10.81, 40.63], [-11.38, -8.61, 39.3], [-7.36, -10.1, 39.3], [-4.89, -0.63, 38.04], [-9.85, -6.45, 38.04], [-7.37, -7.9, 38.04], [-9.37, -9.36, 38.04], [-7.36, -10.06, 36.81], [-11.32, -8.63, 36.81], [-8.95, -7.69, 35.26], [-9.74, -10.91, 35.38], [-3.38, -0.65, 35.56], [-5.35, -10.9, 35.54], [-11.44, -8.61, 34.35], [-7.41, -10.12, 34.34], [-9.4, -11.57, 31.73], [-1.99, -0.54, 32.74], [-7.36, -7.77, 33.09], [-9.45, -9.26, 33.16], [-7.4, -9.81, 32.03], [-11.49, -8.83, 31.89]], "relaxed_positions_A": [[-10.98, -9.42, 7.18], [-8.99, -11.11, 8.05], [-8.99, -6.36, 7.99], [-10.98, -1.55, 9.17], [-10.98, -7.59, 9.24], [-8.99, -3.76, 10.15], [-8.98, -10.14, 10.43], [-10.98, -5.22, 11.26], [-10.98, -0.42, 11.5], [-8.98, -2.25, 12.32], [-10.98, -8.07, 13.28], [-8.98, -6.26, 14.06], [-8.98, -11.0, 14.27], [-10.98, -4.33, 15.16], [-10.98, -9.64, 15.44], [-8.98, -2.0, 16.16], [-8.98, -7.3, 16.44], [-10.98, -0.63, 17.33], [-10.98, -5.38, 17.54], [-8.98, -3.57, 18.32], [-10.98, -9.39, 19.28], [-8.98, -11.2, 20.06], [-8.98, -6.45, 20.27], [-10.98, -1.49, 21.16], [-10.98, -7.81, 21.44], [-8.98, -3.82, 22.16], [-8.98, -10.15, 22.44], [-10.98, -5.18, 23.33], [-10.98, -0.44, 23.54], [-8.98, -2.25, 24.32], [-10.78, -7.83, 25.8], [-8.54, -6.37, 26.36], [-8.88, -11.19, 26.36], [-10.88, -4.08, 27.31], [-10.66, -9.81, 27.58], [-8.22, -1.87, 28.17], [-8.5, -7.82, 28.7], [-16.14, -9.48, 31.34], [-10.95, -5.14, 29.7], [-10.29, -1.92, 31.19], [-6.99, -9.42, 7.18], [-5.0, -11.11, 8.05], [-5.0, -6.36, 7.99], [-6.99, -1.55, 9.17], [-6.99, -7.59, 9.24], [-4.99, -3.76, 10.15], [-4.99, -10.14, 10.43], [-6.99, -5.22, 11.26], [-6.99, -0.42, 11.5], [-4.99, -2.25, 12.32], [-6.99, -8.07, 13.28], [-4.99, -6.26, 14.06], [-4.99, -11.0, 14.27], [-6.99, -4.33, 15.16], [-6.99, -9.64, 15.44], [-4.99, -2.0, 16.16], [-4.99, -7.3, 16.44], [-6.99, -0.63, 17.33], [-6.99, -5.38, 17.54], [-4.99, -3.57, 18.32], [-6.99, -9.39, 19.28], [-4.99, -11.2, 20.06], [-4.99, -6.45, 20.27], [-6.99, -1.49, 21.16], [-6.99, -7.81, 21.44], [-4.99, -3.82, 22.16], [-4.99, -10.15, 22.44], [-6.99, -5.18, 23.33], [-6.99, -0.44, 23.54], [-4.99, -2.25, 24.32], [-6.91, -8.04, 25.09], [-4.26, -6.19, 26.13], [-4.5, -11.19, 26.26], [-6.14, -4.86, 27.63], [-6.53, -9.66, 27.12], [-5.41, -2.34, 27.66], [-4.59, -7.87, 28.14], [-12.45, -10.98, 30.94], [-8.09, -4.33, 30.07], [-5.38, -1.91, 30.54], [-14.97, -9.42, 7.18], [-12.98, -11.11, 8.05], [-12.98, -6.36, 7.99], [-2.99, -1.55, 9.17], [-3.0, -7.59, 9.24], [-12.98, -3.76, 10.15], [-12.97, -10.14, 10.43], [-3.0, -5.22, 11.26], [-3.0, -0.42, 11.5], [-1.0, -2.25, 12.32], [-2.99, -8.07, 13.28], [-12.97, -6.26, 14.06], [-12.97, -11.0, 14.27], [-2.99, -4.33, 15.16], [-14.97, -9.64, 15.44], [-1.0, -2.0, 16.16], [-12.97, -7.3, 16.44], [-2.99, -0.63, 17.33], [-2.99, -5.38, 17.54], [-12.97, -3.57, 18.32], [-14.97, -9.39, 19.28], [-12.97, -11.2, 20.06], [-12.97, -6.45, 20.27], [-2.99, -1.49, 21.16], [-2.99, -7.81, 21.44], [-12.97, -3.82, 22.16], [-12.97, -10.15, 22.44], [-2.99, -5.18, 23.33], [-2.99, -0.44, 23.54], [-1.0, -2.25, 24.32], [-14.27, -8.2, 25.35], [-12.61, -5.6, 25.97], [-12.48, -11.33, 26.44], [-2.47, -5.03, 27.67], [-14.63, -9.7, 27.4], [-0.69, -0.71, 29.81], [-13.27, -7.66, 30.64], [-6.98, -10.85, 30.0], [-4.61, -5.3, 31.04], [-1.67, -3.0, 30.68], [-5.1, -9.14, 43.28], [-13.78, -9.51, 43.27], [-3.46, -4.97, 42.82], [-5.45, -6.42, 42.87], [-3.39, -7.23, 41.94], [-7.51, -5.6, 41.94], [-4.98, -4.95, 40.56], [-5.91, -7.89, 40.56], [-3.45, -9.33, 40.7], [-13.43, -7.87, 40.68], [-7.46, -5.67, 39.35], [-3.44, -7.16, 39.35], [-4.97, -9.32, 38.09], [-5.93, -3.51, 38.09], [-3.45, -4.96, 38.09], [-5.45, -6.42, 38.09], [-3.4, -7.19, 36.87], [-7.5, -5.67, 36.89], [-5.11, -5.33, 35.56], [-5.23, -8.9, 33.95], [-3.29, -9.37, 35.69], [-13.33, -7.88, 35.58], [-7.44, -5.6, 34.3], [-3.25, -7.14, 34.43], [-6.22, -7.9, 30.43], [-13.9, -9.43, 32.96], [-3.41, -5.03, 33.26], [-5.4, -6.41, 33.16], [-3.38, -7.27, 31.99], [-7.15, -5.58, 31.91], [-13.08, -6.23, 43.28], [-9.78, -6.6, 43.27], [-11.44, -2.06, 42.82], [-1.46, -3.51, 42.87], [-11.38, -4.32, 41.94], [-3.51, -2.69, 41.94], [-0.99, -2.04, 40.56], [-1.92, -4.98, 40.56], [-11.44, -6.42, 40.7], [-9.44, -4.96, 40.68], [-3.47, -2.76, 39.35], [-11.42, -4.26, 39.35], [-12.95, -6.42, 38.09], [-1.94, -0.6, 38.09], [-11.43, -2.06, 38.09], [-1.46, -3.51, 38.09], [-11.45, -4.24, 36.87], [-3.48, -2.82, 36.86], [-1.06, -2.0, 35.5], [-1.96, -4.97, 35.59], [-11.41, -6.41, 35.59], [-9.47, -4.95, 35.62], [-3.55, -2.86, 34.4], [-11.53, -4.18, 34.42], [-12.7, -6.19, 32.86], [-9.5, -7.11, 31.37], [-11.53, -2.02, 33.25], [-1.56, -3.42, 33.14], [-11.65, -3.91, 31.7], [-3.65, -3.1, 31.82], [-9.09, -3.32, 43.28], [-5.79, -3.69, 43.27], [-11.44, -10.79, 42.82], [-9.44, -0.6, 42.87], [-7.39, -1.42, 41.94], [-15.49, -11.42, 41.94], [-12.97, -10.76, 40.56], [-9.9, -2.07, 40.56], [-7.45, -3.51, 40.7], [-5.45, -2.06, 40.68], [-15.44, -11.49, 39.35], [-7.43, -1.35, 39.35], [-8.96, -3.51, 38.09], [-13.91, -9.33, 38.09], [-11.43, -10.78, 38.09], [-9.44, -0.6, 38.09], [-7.44, -1.35, 36.87], [-15.41, -11.51, 36.88], [-12.82, -10.76, 35.59], [-9.94, -2.05, 35.53], [-7.49, -3.52, 35.59], [-5.47, -2.16, 35.66], [-15.38, -11.5, 34.42], [-7.55, -1.36, 34.43], [-9.22, -3.9, 33.01], [-6.01, -3.09, 33.05], [-11.43, -10.84, 33.14], [-9.37, -0.7, 32.98], [-7.96, -1.73, 30.82], [-11.61, 0.02, 31.98], [-5.1, -0.41, 43.28], [-1.8, -0.78, 43.27], [-7.45, -7.88, 42.82], [-9.44, -9.33, 42.87], [-7.39, -10.14, 41.94], [-11.5, -8.51, 41.94], [-8.97, -7.85, 40.56], [-9.9, -10.8, 40.56], [-3.45, -0.6, 40.7], [-5.45, -10.78, 40.68], [-11.45, -8.58, 39.35], [-7.43, -10.07, 39.35], [-4.97, -0.6, 38.09], [-9.92, -6.42, 38.09], [-7.44, -7.87, 38.09], [-9.44, -9.33, 38.09], [-7.45, -10.09, 36.84], [-11.35, -8.6, 36.82], [-8.76, -7.78, 35.41], [-9.72, -11.04, 35.21], [-3.42, -0.68, 35.57], [-5.45, -10.91, 35.65], [-11.37, -8.58, 34.35], [-7.46, -10.11, 34.36], [-9.7, -10.81, 30.76], [-2.35, -0.65, 32.68], [-7.49, -7.71, 33.06], [-9.45, -9.28, 33.08], [-7.47, -9.8, 31.99], [-11.54, -8.76, 31.88]], "largest_force_eV_per_A": 0.05}, "notes_on_the_results": {"warnings": ["The joined cell has rearranged, moving an atom of Se in Sb₂Se₃ by 3.6 Å and an atom of Y in YNi₂ by 3.2 Å, and another search could end elsewhere.", "The crystals have begun to react or mix, and the values include that. These atoms have lost at least half of their shortest bonds to their own crystal, and are bonded to the other: 4 Sb of Sb₂Se₃ (from Se to Ni), 5 Se of Sb₂Se₃ (from Sb to Ni), 2 Y of YNi₂ (from Ni to Se) and 1 Ni of YNi₂ (from Ni to Se)."]}, "run_times": ["structure search with the learned potential PET-MAD and D3 (240 atoms): 971 s on 16 vCPUs (AMD EPYC).", "r²SCAN+rVV10 potentials and edges of a bulk crystal in our DFT code (20 atoms): 27 s on 16 vCPUs (AMD EPYC).", "HSE06 band edges of a bulk crystal in our DFT code (20 atoms): 43 s on 16 vCPUs (AMD EPYC).", "r²SCAN+rVV10 relaxation of a slab in our DFT code, 3 runs (120 to 240 atoms): 235 to 4,055 s each on 16 vCPUs (AMD EPYC).", "r²SCAN+rVV10 single point of a slab in our DFT code (240 atoms): 1,094 s on 60 vCPUs (Intel Xeon).", "r²SCAN+rVV10 single point of a slab in our DFT code, 2 runs (120 atoms): 237 to 436 s each on 16 vCPUs (AMD EPYC, Intel Xeon)."]}